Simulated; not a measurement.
{"film": "amorphous In–Ga–Zn oxide (In:Ga:Zn = 2:3:1)", "defect": "an oxygen vacancy", "series": "Oxygen vacancies in amorphous In–Ga–Zn oxide (In:Ga:Zn = 2:3:1), from site to site", "method": "Plane-wave PAW DFT in our DFT code, at the one k-point (¼, ¼, ¼) and at the film's own fixed lattice. r²SCAN found the structures, with the middle of a smooth cutoff at 330 eV in the searches and then at 540 eV. HSE06, DD-PBE0 and HISS are single points at those structures, at 510 eV. DD-PBE0 has 1/ε∞ = 0.282 of exact exchange, by the film's calculated ε∞, and HISS is a double range-separated hybrid. An even number of electrons was relaxed without spin, and then tested for a lower magnetic state in r²SCAN, but in the hybrids only at saddles with a narrow gap. \"HSE06, relaxed\" is no single point, but has each structure converged again in HSE06. At each charge DFT relaxed starting structures about the site, and for a full shell that stayed there a learned potential proposed more. The lowest form at the site was taken, which needn't be the lowest in the cell. Where hops were searched, it then settled, step by step, into any lower minimum that it reaches with its electrons kept, either over less than 0.2 eV or, if that minimum is no hop away, by a way no higher than its lowest hop. Values are for the settled form unless they say otherwise. A vacancy lies at that O site of the perfect film which is left over when all O are matched to those by the least movement, so it can move while trapped electrons stay on some of the same metals. An ionised one often settles at another site, and its main level then includes that move. Annealing, which wasn't done, would let an ionised one find lower sites and the glass close up further about it, and so raise its levels. A hop moves an O or H by over 1.5 Å to another site, or changes what an H is bonded to. It keeps any trapped electrons at every minimum and saddle on its way, and in r²SCAN has a barrier back of at least 0.15 eV. Its barrier is r²SCAN's highest saddle over the start, with no zero-point energy or correction for images. Where it has several, those within 0.1 eV of that one were tested too, and some lower ones, as where its prefactor is large. Its rate adds the waiting time over any of them that lengthens the wait by a quarter or more in some method. An untested one may still be the slowest. A rate is along that one way, and counts no time in any minimum but the start. A hop's end may fall further. A single hop may be undone, so these aren't the activation energies of diffusion. Climbing-image nudged elastic bands (NEBs) ran towards the likeliest neighbouring minima. A saddle was sought at each hump, and any that converged was relaxed down both sides, until saddles, or NEBs with no hump, joined the two ends, or a few rounds had run. The lowest hops found are given, with each sort of end in turn. Rates are from harmonic transition-state theory with quantum modes and no thermal expansion, times Skodje and Truhlar's tunnelling factor for a parabolic barrier. A prefactor is one saddle's rate divided by exp(−barrier/kT), so it includes the zero-point energy, which the barrier leaves out. Every method's rate has r²SCAN's prefactor, in which any other mode within 15 cm⁻¹ of zero counts as 15. The modes are the whole cell's, at the lower cutoff. Structures and charges are r²SCAN's. In, Ga and Zn count as bonded to O within 2.65, 2.35 and 2.5 Å, and to H within 2.45, 2.2 and 2.25. A bond to O is broken or made if it passes that by 0.15 Å on both sides. Coordinates are in Å from the O, the vacant site, the H or the middle of two H.", "film's_making": "The film is modelled by 8 cubic, periodic and stoichiometric cells of 174 atoms, with no surface and no hydrogen of their own. A learned potential cooled each from a melt, at 10 K/ps from 1,900 to 700 K, at no pressure. r²SCAN relaxed the cells to zero pressure, though a cube keeps a shear stress of about 1 GPa, and aged them: it put a vacancy (neutral, and +2) or a proton at each O, or a hydride beside each metal atom, relaxed, undid that and relaxed again, and kept any form that was over 0.04 eV lower with no O–O or metal–metal bond. A wider search can still find lower ones. A sputtered or ALD film isn't made so, and its structure may differ.", "known_errors": "At 34 sites r²SCAN's search was repeated with twice the effort and another seed. Of their 50 lowest barriers, 37 stayed within 0.05 eV. The rest moved by a median of 24%, and three several-fold, mostly as the defect began in another form. At the full cutoff and with opposite finite differences, 12 hops' r²SCAN prefactors moved by 0.08 of a decade (root mean square; 20%), but the harmonic approximation itself wasn't tested. Converged again in cells eight times as large, in r²SCAN at the lower cutoff, 61 barriers moved by 0.10 eV (root mean square; 12% of their mean), and most where the defect rearranges the film widely. Nine more had saddles whose filled level lay over r²SCAN's conduction edge or within 0.3 eV of it, and at least four of those ionised. Even with their electrons kept at the defect, the nine fell by 25% on average (17% in HSE06 at those structures), and two by over 75%. At the same structures, 31 r²SCAN barriers differed in VASP by 0.05 eV (root mean square; 6%). Against the RPA at the same structures, 36 barriers of defects with H were on average 12% lower in r²SCAN, and 7 to 8% in HSE06 and DD-PBE0, while HISS's scattered by 12%. For 24 of bare vacancies, the root mean square difference was 5% in HSE06 and DD-PBE0, 10% in r²SCAN and 14% in HISS. ", "lab_check": "We found no measured barrier or rate that is known to be this defect's, so these values are unchecked. Models of films' anneals and transistors' drift that were built on like calculations have missed their tests against measurements.", "cell": {"atoms": "In24 Ga36 Zn12 O102", "side_Å": 12.95, "film's_density_g/cm³": 5.81}, "site": "cell 3, site 127 (InGa2Zn), an O that was chosen at random, apart from its cell's others", "charges": [{"charge": "+2", "start": {"vacant_O_site_in_the_perfect_film,_which_isn't_the_chosen_one": {"its_metals_(and_how_many_O_each_has)": "Ga at 1.88 Å (5 O), Ga at 1.88 Å (4 O), In at 2.21 Å (6 O)", "Bader_charge_e": -1.33, "electron's_potential_energy_over_the_mean_at_O_eV": 0.5}}, "search": "22 relaxations at neighbouring places, 46 NEBs and 46 saddles", "hops": [{"hop": "the vacancy moves", "saddles_on_the_way": 1, "film's_change": {"furthest_move": "O by 1.71 Å", "move_over_0.5_Å": "4 O, 2 Ga and 1 Zn", "bonds_broken": "4 In–O, 5 Ga–O and 1 Zn–O", "bonds_made": "2 In–O, 4 Ga–O and 2 Zn–O"}, "saddle": {"its_unstable_mode_moves_most": "O", "moving_O's_metals": "Ga at 1.81 Å (4 O), In at 2.30 Å (6 O)", "atoms_within_3.5_Å_of_the_moving_O_xyz": "O 0.00 0.00 0.00; Ga 0.15 1.77 -0.34; In 0.05 -2.30 0.12; Ga 1.81 -0.29 -1.56; Ga -1.37 0.24 2.27; In -2.52 0.46 -0.92; O 1.99 1.65 -0.92; O 1.10 -1.93 -1.67; O -0.98 1.93 -1.78; O -1.01 -1.61 2.24; O -2.76 -0.21 1.06; O 0.11 1.27 2.76; O -1.95 -2.46 -0.58; O -1.79 -0.46 -2.67; O 1.54 -2.48 1.63; O 0.25 3.47 0.28", "imaginary_wavenumber_cm⁻¹": 178}, "end": {"metals_about_the_emptied_site": "InGa2"}, "end_over_the_start_eV": {"r²SCAN": 1.41, "HSE06": 1.44, "DD-PBE0": 1.48, "HISS": 1.58, "HSE06, relaxed": 1.43}, "barrier_eV": {"r²SCAN": 1.58, "HSE06": 1.66, "DD-PBE0": 1.7, "HISS": 1.85, "HSE06, relaxed": 1.66}, "barrier's_range_across_methods": {"eV": 0.27, "percent_of_their_mean": 16}, "repeats": [{"method": "r²SCAN in VASP 6.6.1, with its usual PAW potentials (In_d, Ga_d, Zn, O and H), at 600 eV and at the same k-point and structures. Where a filled level lies within 0.5 eV of the conduction edge, the lower of a singlet and a triplet is taken. A charged cell's PBEsol start warns of BRMIX, as it begins from neutral atoms.", "barrier_eV": 1.56}], "zero-point_change_eV": -0.06, "rates": {"100 °C": {"prefactor_THz": 67.0, "log10_of_the_rate_per_second": {"r²SCAN": -7.5, "HSE06": -8.6, "DD-PBE0": -9.2, "HISS": -11.2, "HSE06, relaxed": -8.5}, "range_in_decades": 3.7}, "250 °C": {"prefactor_THz": 54.0, "log10_of_the_rate_per_second": {"r²SCAN": -1.5, "HSE06": -2.3, "DD-PBE0": -2.7, "HISS": -4.1, "HSE06, relaxed": -2.2}, "range_in_decades": 2.6}, "400 °C": {"prefactor_THz": 49.0, "log10_of_the_rate_per_second": {"r²SCAN": 1.9, "HSE06": 1.2, "DD-PBE0": 0.9, "HISS": -0.2, "HSE06, relaxed": 1.3}, "range_in_decades": 2.0}}}, {"hop": "the vacancy moves", "saddles_on_the_way": 1, "film's_change": {"furthest_move": "O by 1.95 Å", "move_over_0.5_Å": "3 O", "bonds_broken": "1 In–O and 1 Ga–O", "bonds_made": "1 In–O and 1 Ga–O"}, "saddle": {"its_unstable_mode_moves_most": "O", "moving_O's_metals": "Ga at 1.81 Å (4 O), Zn at 1.94 Å (4 O), In at 2.51 Å (5 O)", "atoms_within_3.5_Å_of_the_moving_O_xyz": "O 0.00 0.00 0.00; Ga -0.17 -0.06 -1.80; Zn 0.82 -0.78 1.57; Ga 1.10 2.10 0.78; In -1.91 -1.58 0.35; O -0.31 2.63 -0.35; O 1.14 1.03 2.25; O -1.42 -1.43 -1.86; O -0.72 -1.87 2.07; O 1.68 -2.54 -0.84; O 1.28 -0.52 -2.85; O -0.76 1.42 -2.74; Ga -2.20 2.72 0.02", "imaginary_wavenumber_cm⁻¹": 184}, "end": {"metals_about_the_emptied_site": "InGa2Zn"}, "end_over_the_start_eV": {"r²SCAN": 1.44, "HSE06": 1.43, "DD-PBE0": 1.42, "HISS": 1.37, "HSE06, relaxed": 1.42}, "barrier_eV": {"r²SCAN": 1.65, "HSE06": 1.68, "DD-PBE0": 1.69, "HISS": 1.72, "HSE06, relaxed": 1.68}, "barrier's_range_across_methods": {"eV": 0.08, "percent_of_their_mean": 4}, "zero-point_change_eV": 0.0, "rates": {"100 °C": {"prefactor_THz": 3.7, "log10_of_the_rate_per_second": {"r²SCAN": -9.7, "HSE06": -10.1, "DD-PBE0": -10.3, "HISS": -10.7, "HSE06, relaxed": -10.1}, "range_in_decades": 1.0}, "250 °C": {"prefactor_THz": 3.8, "log10_of_the_rate_per_second": {"r²SCAN": -3.3, "HSE06": -3.6, "DD-PBE0": -3.7, "HISS": -4.0, "HSE06, relaxed": -3.6}, "range_in_decades": 0.7}, "400 °C": {"prefactor_THz": 3.8, "log10_of_the_rate_per_second": {"r²SCAN": 0.2, "HSE06": 0.0, "DD-PBE0": -0.1, "HISS": -0.3, "HSE06, relaxed": 0.0}, "range_in_decades": 0.6}}}, {"hop": "the vacancy moves", "saddles_on_the_way": 1, "film's_change": {"furthest_move": "O by 2.41 Å", "move_over_0.5_Å": "3 O and 1 Ga", "bonds_broken": "4 In–O and 1 Ga–O", "bonds_made": "1 In–O and 2 Ga–O"}, "saddle": {"its_unstable_mode_moves_most": "O", "moving_O's_metals": "Ga at 1.80 Å (4 O), In at 2.06 Å (6 O)", "atoms_within_3.5_Å_of_the_moving_O_xyz": "O 0.00 0.00 0.00; Ga 0.17 1.47 1.03; In 0.33 -1.90 0.74; Ga -1.94 -0.70 -1.47; O -1.33 -2.27 -0.51; O -0.14 2.65 -0.43; O 1.34 -2.34 -1.22; O -2.00 1.12 -1.90; O 2.15 -1.38 1.57; O -1.07 1.49 2.39; O 1.80 1.48 2.04; In 3.24 0.28 0.92; In 1.54 2.33 -1.91; Ga -2.30 2.44 -0.56; O 0.55 1.01 -3.23; O -0.75 -2.24 2.58", "imaginary_wavenumber_cm⁻¹": 118}, "end": {"metals_about_the_emptied_site": "In2Ga"}, "end_over_the_start_eV": {"r²SCAN": 1.91, "HSE06": 2.0, "DD-PBE0": 2.05, "HISS": 2.21, "HSE06, relaxed": 1.97}, "barrier_eV": {"r²SCAN": 2.08, "HSE06": 2.16, "DD-PBE0": 2.2, "HISS": 2.35, "HSE06, relaxed": 2.15}, "barrier's_range_across_methods": {"eV": 0.27, "percent_of_their_mean": 12}, "zero-point_change_eV": -0.03, "rates": {"100 °C": {"prefactor_THz": 24.0, "log10_of_the_rate_per_second": {"r²SCAN": -14.7, "HSE06": -15.8, "DD-PBE0": -16.3, "HISS": -18.4, "HSE06, relaxed": -15.7}, "range_in_decades": 3.7}, "250 °C": {"prefactor_THz": 21.0, "log10_of_the_rate_per_second": {"r²SCAN": -6.7, "HSE06": -7.5, "DD-PBE0": -7.9, "HISS": -9.3, "HSE06, relaxed": -7.4}, "range_in_decades": 2.6}, "400 °C": {"prefactor_THz": 20.0, "log10_of_the_rate_per_second": {"r²SCAN": -2.3, "HSE06": -2.9, "DD-PBE0": -3.2, "HISS": -4.3, "HSE06, relaxed": -2.8}, "range_in_decades": 2.0}}}]}, {"charge": "0", "start": {"vacant_O_site_in_the_perfect_film": {"its_metals_(and_how_many_O_each_has)": "Ga at 1.88 Å (4 O), Ga at 2.02 Å (5 O), Zn at 2.12 Å (4 O), In at 2.22 Å (6 O)", "Bader_charge_e": -1.31, "electron's_potential_energy_over_the_mean_at_O_eV": -0.38}, "trapped_electrons": {"of_the_highest_filled_level": "In with 4 O has 20% (and gains 0.63 e), Ga with 3 O has 19% (and gains 0.57 e)", "closest_of_those_metals": "In–Ga at 2.63 Å, against 3.30 in the perfect film"}}, "search": "15 relaxations at neighbouring places, 16 NEBs and 16 saddles", "ionising": "It can give electrons to the conduction band. In r²SCAN the lowest such way found has its top 0.49 eV over the start. That is only an upper bound, and has no rate, since the band lies well over its true edge at this k-point.", "hops": "None with a converged saddle and its electrons trapped all the way was found within about 3.5 eV, which doesn't show that there is none.", "notes": ["Its first way out only rearranged the O about it, while its electrons stayed on the same two metals. The search went on past such minima, and counted them as its own site."]}], "note_on_the_runs": "A run of rough relaxations has up to four, with the time of all and the steps of the longest.", "run_times": ["rough r²SCAN relaxations of a search, in our DFT code, 12 runs (173 atoms): 205 to 829 s each on 4 vCPUs (AMD EPYC, Intel Xeon).", "rough r²SCAN bands, with their saddles and descents, in our DFT code, 61 runs (173 atoms): 92 to 2,662 s each on 8 vCPUs (AMD EPYC, Intel Xeon).", "r²SCAN saddle search and single point, in our DFT code, 4 runs (173 atoms): 245 to 617 s each on 8 vCPUs (AMD EPYC, Intel Xeon).", "single points in HSE06, DD-PBE0, HISS, with the search for lower states, in our DFT code, 6 runs (173 atoms): 42 to 52 s each on one H100.", "HSE06 saddle search and single point, in our DFT code, 3 runs (173 atoms): 31 to 38 s each on one H100.", "r²SCAN relaxation and single point, in our DFT code, 3 runs (173 atoms): 208 to 470 s each on 8 vCPUs (AMD EPYC, Intel Xeon).", "HSE06 relaxation and single point, in our DFT code, 3 runs (173 atoms): 23 to 33 s each on one H100.", "the whole cell's rough r²SCAN force constants, by finite differences, in our DFT code, 4 runs (173 atoms): 195 to 209 s each on one H100.", "rough r²SCAN bands, with their saddles and descents, in our DFT code (173 atoms): 83 s on one H100."]}